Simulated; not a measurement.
{"formula": "KSrSbS4", "space_group": "P2_1/m", "property": "Bader charges", "method": {"name": "r²SCAN+rVV10, with Bader's analysis of the density", "program": "our DFT code", "known_error": "In our tests on over 100 crystals, our DFT code's and VASP's mean charges of an element differed by 0.01 e in the median, and by about 0.3 e at most, in perchlorates, where our DFT code's match a calculation with all the electrons."}, "notes": ["A Bader charge is not an oxidation state: in a salt it's usually smaller, and in an alloy it also counts how the atoms share the space.", "Our own script averages the atoms' charges, and gives any maximum of the density on a bond between two like atoms of a non-metal or metalloid to those atoms.", "The values leave out spin–orbit coupling.", "The remaining notes are on the crystal's structure and ground state.", "The gap in r²SCAN+rVV10 is typically 20 to 30% too narrow, by our tests."], "values": {"mean_charges_e": {"K": 0.85, "Sr": 1.57, "Sb": 1.63, "S": -1.01}, "mean_basin_volumes_Å3": {"K": 21.7, "Sr": 19.3, "Sb": 18.0, "S": 35.0}}, "structure": {"cell": {"a": 7.032, "b": 6.906, "c": 8.589, "beta": 107.15}, "sites": [["K", "2e", 0.2388, 0.25, 0.4375], ["Sr", "2e", 0.2674, 0.25, 0.9414], ["Sb", "2e", 0.7211, 0.25, 0.8087], ["S", "2e", 0.9155, 0.25, 0.0813], ["S", "2e", 0.9183, 0.25, 0.6349], ["S", "4f", 0.4995, 0.0111, 0.236]], "relaxed_in": "r²SCAN+rVV10", "starting_structure": "a guess, made by putting other elements into a structure that a learned potential had relaxed, and scaling its cell"}, "ground_state": {"method": "r²SCAN+rVV10", "program": "our DFT code", "energy_above_hull_meV_per_atom": 25, "magnetic_order": "none"}, "run_times": {"this_property": ["Our DFT code, r²SCAN+rVV10 single point with Bader charges (14 atoms, 96 k-points): 22 s on 16 vCPUs (Intel Xeon)."]}}